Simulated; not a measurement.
{"formula": "Gd2(CO3)3", "space_group": "I2_13", "property": "effective masses", "method": {"name": "r²SCAN without spin–orbit coupling or phonons, as the bare bands' conductivity masses, averaged over each edge's carriers at 300 K", "program": "The DFT code and BoltzTraP2 26.3.1"}, "notes": ["The distance to the next band is the least at one k-point, among the states within 0.1 eV of the edge.", "A density-of-states mass is that of one band with both spins which would hold as many carriers.", "Spin–orbit coupling on its heavy atoms can change the masses markedly.", "The moments are held in their order, which a real crystal may have lost at 300 K. Another order, even of nearly the same energy, can halve or double a heavy mass.", "Values are capped at 50 mₑ. A heavier mass is only rough, and the interpolation's noise can make it far too light.", "Coordinates of k are in the reciprocal axes of the conventional cell.", "The remaining notes are on the crystal's structure and ground state.", "The gap in r²SCAN is typically 20 to 30% too narrow, by our tests.", "r²SCAN can choose the wrong magnetic order, or give one to a crystal that really has none."], "caution": "Some of these results are doubtful; see the notes after them.", "structure": {"cell": {"a": 9.224}, "sites": [["Gd", "8a", 0.0272, 0.0272, 0.0272], ["C", "12b", 0.335, 0, 0.25], ["O", "12b", 0.4744, 0, 0.25], ["O", "24c", -0.0046, 0.129, 0.2681]], "relaxed_in": "r²SCAN", "starting_structure": "a guess, made by putting other elements into another crystal's structure, and relaxing or resizing it with learned potentials"}, "values": {"electron_mass_mₑ": "over 50", "electron_density_of_states_mass_mₑ": 45, "effective_density_of_conduction_states_at_300_K_per_cm3": 7.6e+21, "conduction_bottom_at": "near k = (0.84, 0.16, 0.16)", "distance_to_the_next_conduction_band_of_its_spin_eV": 0.0, "distance_to_the_conduction_bottom_of_the_other_spin_eV": 1.39, "hole_mass_mₑ": 15, "hole_density_of_states_mass_mₑ": 14, "effective_density_of_valence_states_at_300_K_per_cm3": 1.3e+21, "valence_top_at": "H", "distance_to_the_next_valence_band_of_its_spin_eV": 0.0, "distance_to_the_valence_top_of_the_other_spin_eV": 0.01}, "ground_state": {"method": "r²SCAN", "program": "dft", "energy_above_hull_meV_per_atom": 0, "magnetic_order": "ferromagnetic", "kind_of_order_is_decided_in_this_method": false}, "notes_on_the_results": {"notes": ["The conduction band comes within 0.02 eV of its bottom at H too.", "Electrons, whose edge lies at a point near k = (0.84, 0.16, 0.16): 360 mₑ in all directions. Their band comes within 0.02 eV of that edge at H, where the gap counts as direct. Their density-of-states mass, that of one band with both spins which would hold as many carriers as all their valleys do, is 45.2 mₑ. At the edge's own wavevector, the next band of its spin lies 0.01 eV higher. Among the states within 0.1 eV of the edge, that vertical distance falls to zero. The other spin's edge lies about 1.39 eV higher.", "Two bands of one spin meet at the valence top, to within 5 meV.", "HSE06 puts the conduction bottom near k = (0.67, 0, 0), so the electrons' masses may differ from these.", "The conduction bottom is probably gadolinium's empty 4f level, as it chiefly was in 161 of the 162 similar crystals with such heavy electrons whose edges we analysed. The electrons' masses then depend strongly on where that level falls, and in one repeat a second code's was nearly three times as heavy.", "The remaining notes are on the crystal's structure and ground state.", "The magnetic order is undecided, since the lowest states are too close to rank with confidence."], "on_the_method": {"known_error": "We have no test on magnets or on bands as narrow as its electrons' and holes', whose masses depend strongly on the functional, and whose real carriers often hop as small polarons."}}, "run_times": {"this_property": ["r²SCAN single point with band energies, 7 runs (28 atoms, 5×5×5 k-mesh, spin-polarised): from 16 s (bands at 1 k-point) to 2.0 min (bands at 112 k-points) on 16 vCPUs, summing to 8.2 min.", "BoltzTraP2, band interpolation and Boltzmann transport (28 atoms, 40 bands, 98 irreducible k-points): 7 s on 4 vCPUs (AMD EPYC).", "Together these used 2.2 vCPU-hours."]}}